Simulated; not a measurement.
{"formula": "MgNb2S4", "space_group": "Pnnm", "property": "band gap", "method": {"name": "HSE06, without phonons or spin–orbit coupling, but for the values that name the coupling", "program": "dft"}, "notes": ["HSE06's band edges were sought on its k-mesh, at points where the ground state's bands lie at or near their edges, and where its own levels pointed to a narrower gap. So a place that symmetry doesn't fix is usually taken from those bands, and is only rough.", "Coordinates of k are in the reciprocal axes of the conventional cell."], "values": {"band_gap_eV": 0.93, "gap_type": "indirect", "valence_top_at": "Γ", "conduction_bottom_at": "near k = (0.5, 0, 0.15)", "least_direct_gap_eV": 1.41, "least_direct_gap_at": "near k = (0, 0, 0.33)", "band_gap_with_spin_orbit_eV": 0.93}, "structure": {"cell": {"a": 5.802, "b": 12.895, "c": 3.386}, "sites": [["Mg", "2a", 0, 0, 0], ["Nb", "4g", 0.0077, 0.2519, 0], ["S", "4g", 0.3273, 0.8714, 0], ["S", "4g", 0.3261, 0.6275, 0]], "relaxed_in": "r²SCAN", "starting_structure": "a guess, made by putting other elements into another crystal's structure, and relaxing or resizing it with learned potentials"}, "ground_state": {"method": "r²SCAN", "program": "dft", "energy_above_hull_meV_per_atom": 0, "band_gap_eV": 0.62, "magnetic_order": "none"}, "notes_on_the_results": {"notes": ["Spin–orbit coupling doesn't change the gap in r²SCAN on this structure, and so is taken not to change HSE06's."], "on_the_method": {"known_error": "In our tests on 27 semiconductors to which it gave under 1 eV, HSE06 missed the measured gap by 0.2 eV on average."}}, "run_times": {"this_property": ["HSE06 single point with band energies (14 atoms, 64 k-points, bands at 4 k-points): 29 s on 16 vCPUs (AMD EPYC).", "HSE06 single point (14 atoms, 64 k-points): 54 s on 16 vCPUs (AMD EPYC).", "r²SCAN+SOC single point with band energies (14 atoms, 64 k-points, with a search for the band edges over many further k-points): 14 s on 16 vCPUs (AMD EPYC).", "Together these used 26 vCPU-minutes.", "Of these, the runs added for a study of the band edges with spin–orbit coupling (methods run: r²SCAN+SOC) used 3.7 vCPU-minutes.", "A calculation may also rest on runs that weren't added for it."]}}